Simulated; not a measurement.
{"material": "P6₃/mmc Tl(10-10) on Fm-3m KF(100)", "family": "metals on semiconductors and insulators", "design": {"substrate": "KF", "film": "Tl", "fit": 1}, "method": "One abrupt interface between two stoichiometric slabs in vacuum, at 0 K, with the film strained to the substrate. Indices are on the axes of each space group's standard setting. Each crystal was relaxed beforehand in r²SCAN+rVV10 in VASP. The learned potential PET-MAD ranked its faces and endings, and with D3 chose the arrangement, and but for magnetic metals and some other magnets set the film's thinning and inner displacements and each slab's far face, which DFT holds as they are. r²SCAN+rVV10 in our DFT code (PAW, 480 eV, dipole correction) relaxed up to 6 Å on each side of the interface, and the same atoms of each slab alone, for up to three pairs of endings. The values are those of the pair with the highest work of separation less the cost of its two cuts, which is the potential's less what the bare slabs gain in DFT. Band edges are those of the unstrained bulk crystals in HSE06, plus any spin–orbit shift from r²SCAN in VASP, lined up by the atoms' potentials in each slab's middle, and followed to the interface along any field there.", "check_against_measurements": {"summary": "The barriers were compared with published measurements on 249 pairs, whatever face was measured and with a pair's two barriers related by its measured gap, and were 0.45 eV off for electrons and 0.53 for holes (root mean square), with the largest misses on wide gaps. Their differences between two substrates under one metal beat predicting none, though for electrons only narrowly without the gaps of over 5 eV, but those between two metals on one substrate didn't: they were 0.44 eV off against 0.38, though 70% of those measured at 0.2 eV or more had the right sign. The works were compared with those of 62 pairs, mostly from liquid drops on ceramics or glass and then raised by 28% (the median by which the solid metals' calculated surface energies exceed their liquids' measured surface tensions), and were 0.76 J/m² too high on average, most of all on nitrides, SiC and diamond, and their differences were worse than predicting none (1.04 against 0.54 J/m²). The dipole is unchecked. Where two metals' barriers were calculated to differ by 0.65 eV or more, the measured difference was typically a third of that, so a ranking of metals is the calculation's, and may not hold in real contacts. The 25 electron barriers that were calculated at 0.6 eV or less, with 1.5 eV or more for holes, were 0.5 eV too low on average. About a fifth of the library was added after this comparison: most of its magnets, ordered alloys and semimetals, every crystal of over 24 atoms, and those with Pr, Nd or a noble gas. Eleven electron barriers with those metals, seven of them Cr's, were then 0.77 eV off, or 0.43 without Cr on BN, which was 2.2 eV too low. Three more were stopped unfinished.", "properties": {"electron barrier": {"bar": "missed, with an error in a change of substrate of 0.63 eV, against a bar of 0.40 and 1.31 for predicting no change", "least_change_taken_as_resolved": "0.65 eV"}, "hole barrier": {"bar": "missed, with an error in a change of substrate of 0.80 eV, against a bar of 0.40 and 1.71 for predicting no change", "least_change_taken_as_resolved": "0.8 eV"}}, "failed": {"a barrier's change between two metals on one substrate": "an error of 0.44 eV, against a bar of 0.40 and 0.38 for predicting no change", "work of separation": "an error in a change of 1.04 J/m², against a bar of 0.45 and 0.54 for predicting no change"}}, "known_limit": "Against measurements of liquid metals on crystals with a gap, this method's works of separation did worse than predicting no change. They are those of ideal, clean faces, and can be many times the measured ones, above all on diamond, SiC and nitrides. Our DFT code often warns that a k-mesh, which is shifted off Γ, lacks the crystal's symmetry. For 107 bulk crystals with that warning, the HSE06 gaps were within 0.1 eV of VASP's. Its effect on the slabs is untested.", "warnings": ["Nothing tests how far the two crystals would react in time, or whether this interface could be grown. Other faces, endings or oxygen contents can give very different values."], "caution": "Some of these results are doubtful; see the notes after them.", "substrate": {"formula": "KF", "space_group": "Fm-3m", "lattice_lengths_A": [5.277, 5.277, 5.277], "face": "(100)", "cells_in_the_ending": 1, "outer_planes_before_relaxing": "KF, KF at 2.6 Å", "on_the_relaxed_bare_face": "each element's outermost atom lies at a depth of 0.0 Å for K and 0.0 Å for F", "hse06_gap_eV": 8.4, "r2scan_rvv10_gap_without_spin_orbit_coupling_eV": 6.93, "spin_orbit_coupling_included": false, "bare_ionisation_energy_eV": 7.67, "bare_electron_affinity_eV": -0.73}, "film": {"formula": "Tl", "space_group": "P6_3/mmc", "lattice_lengths_A": [3.499, 3.499, 5.533], "face": "(10-10)", "cells_in_the_ending": 1, "outer_planes_before_relaxing": "Tl, Tl at 1.0 Å", "note": "The lattice lengths are the unstrained crystal's, and the bare levels the strained film's.", "bare_work_function_eV": 3.58}, "fit": "3 cells of Tl(10-10) on 4 of KF(100), with [0001] along [001], in 55.7 Å² and 80 atoms; the film is strained by +0.5% and −4.6% in the plane and +3.7% along its normal", "values": {"electron_barrier_eV": 3.27, "hole_barrier_eV": 5.13, "work_of_separation_J_per_m2": 0.24, "shortest_distance_across_A": 2.89, "interface_dipole_eV": 1.05}, "standard_errors": {}, "definitions": {"electron_barrier_eV": "The substrate's conduction edge less the Fermi level.", "hole_barrier_eV": "The Fermi level less the substrate's valence edge.", "work_of_separation_J_per_m2": "The energy to part the interface into two relaxed slabs, with the film still strained.", "shortest_distance_across_A": "The shortest distance between an atom of the substrate and one of the film.", "interface_dipole_eV": "How far joining raises the film's levels against the substrate's, from where a common vacuum level puts them."}, "search": ["the learned potential PET-MAD, with D3's dispersion, relaxed 32 placings, and has a work of separation of 0.30 J/m² for this one", "KF ends, before relaxing and in one cell of its face, in KF, KF at 2.6 Å", "Tl ends, before relaxing and in one cell of its face, in Tl, Tl at 1.0 Å"], "other_endings": [], "bonding": "shortest distance across 2.89 Å (Tl–F, the film's atom first); contacts within 1.17 times their covalent radii and 0.7 Å of both atoms' shortest: Tl–K 9.0 per nm² at 3.42–4.02 Å", "structure": {"cell_A": [[3.731, 3.731, 0.0], [-7.462, 7.462, 0.0], [0.0, 0.0, 43.2]], "symbols": "K F K F K F K F K F K F K F K F K F K F K F K F K F K F K F K F K F K F K F K F K F K F K F K F K F K F K F K F Tl Tl Tl Tl Tl Tl Tl Tl Tl Tl Tl Tl Tl Tl Tl Tl Tl Tl Tl Tl Tl Tl Tl Tl", "substrate_atoms": 56, "positions_from_the_learned_potential_A": [[0.0, 7.46, 7.0], [-1.87, 5.6, 7.02], [-1.86, 5.6, 9.65], [-3.73, 3.74, 9.63], [-3.73, 3.73, 12.29], [-1.87, 5.6, 12.29], [-1.87, 5.6, 14.93], [-3.73, 3.73, 14.93], [-3.73, 3.73, 17.57], [-1.87, 5.6, 17.57], [-1.87, 5.59, 20.19], [0.0, 7.45, 20.21], [0.01, 7.45, 22.79], [-1.86, 5.59, 22.8], [-3.73, 7.46, 7.0], [-1.87, 9.33, 7.02], [-5.59, 5.6, 9.65], [-3.73, 7.47, 9.63], [-3.73, 7.46, 12.29], [-1.87, 9.33, 12.29], [-1.87, 9.33, 14.93], [-3.73, 7.46, 14.93], [-3.73, 7.46, 17.57], [-1.87, 9.33, 17.57], [-1.86, 9.31, 20.19], [-3.74, 7.46, 20.27], [-3.7, 7.42, 22.9], [-1.88, 9.33, 22.9], [-3.73, 11.19, 7.0], [-5.6, 9.33, 7.02], [-5.59, 9.34, 9.65], [0.0, 0.01, 9.63], [0.0, 0.0, 12.29], [1.87, 1.87, 12.29], [1.87, 1.87, 14.93], [0.0, 0.0, 14.93], [0.0, 0.0, 17.57], [1.87, 1.87, 17.57], [-5.59, 9.31, 20.21], [-3.73, 11.18, 20.21], [-3.73, 11.18, 22.74], [-5.59, 9.31, 22.96], [0.0, 3.73, 7.0], [1.87, 5.6, 7.02], [-1.86, 1.87, 9.65], [0.0, 3.74, 9.63], [0.0, 3.73, 12.29], [1.87, 5.6, 12.29], [-1.87, 1.87, 14.93], [0.0, 3.73, 14.93], [0.0, 3.73, 17.57], [-1.87, 1.87, 17.57], [1.86, 5.59, 20.2], [0.01, 3.71, 20.28], [-0.03, 3.75, 22.92], [1.88, 5.57, 22.91], [-4.83, 8.54, 36.2], [-1.72, 9.16, 35.13], [1.38, 2.32, 33.09], [-2.97, 10.41, 32.0], [-4.41, 8.12, 29.92], [-1.34, 8.79, 29.01], [-5.57, 9.29, 25.92], [-2.31, 9.76, 25.65], [0.14, 3.57, 36.2], [3.25, 4.19, 35.13], [-1.1, 4.81, 33.09], [2.01, 5.43, 32.0], [0.73, 2.98, 29.84], [3.72, 3.73, 28.51], [-0.53, 4.25, 26.9], [2.34, 5.11, 25.67], [-2.34, 6.05, 36.2], [0.77, 6.67, 35.13], [-3.59, 7.3, 33.09], [-0.48, 7.92, 32.0], [-1.84, 5.55, 29.92], [1.25, 6.19, 28.99], [-3.15, 6.87, 26.93], [0.01, 7.44, 26.25]], "relaxed_positions_A": [[0.0, 7.46, 7.0], [-1.87, 5.6, 7.02], [-1.86, 5.6, 9.65], [-3.73, 3.74, 9.63], [-3.73, 3.73, 12.29], [-1.87, 5.6, 12.29], [-1.87, 5.6, 14.93], [-3.73, 3.73, 14.93], [-3.73, 3.73, 17.57], [-1.87, 5.6, 17.57], [-1.86, 5.59, 20.18], [0.0, 7.46, 20.19], [0.0, 7.45, 22.78], [-1.86, 5.59, 22.75], [-3.73, 7.46, 7.0], [-1.87, 9.33, 7.02], [-5.59, 5.6, 9.65], [-3.73, 7.47, 9.63], [-3.73, 7.46, 12.29], [-1.87, 9.33, 12.29], [-1.87, 9.33, 14.93], [-3.73, 7.46, 14.93], [-3.73, 7.46, 17.57], [-1.87, 9.33, 17.57], [-1.86, 9.32, 20.21], [-3.73, 7.46, 20.24], [-3.72, 7.45, 22.92], [-1.88, 9.33, 22.9], [-3.73, 11.19, 7.0], [-5.6, 9.33, 7.02], [-5.59, 9.34, 9.65], [0.0, 0.01, 9.63], [0.0, 0.0, 12.29], [1.87, 1.87, 12.29], [1.87, 1.87, 14.93], [0.0, 0.0, 14.93], [0.0, 0.0, 17.57], [1.87, 1.87, 17.57], [-5.6, 9.32, 20.19], [-3.73, 11.19, 20.17], [-3.73, 11.19, 22.74], [-5.59, 9.32, 22.77], [0.0, 3.73, 7.0], [1.87, 5.6, 7.02], [-1.86, 1.87, 9.65], [0.0, 3.74, 9.63], [0.0, 3.73, 12.29], [1.87, 5.6, 12.29], [-1.87, 1.87, 14.93], [0.0, 3.73, 14.93], [0.0, 3.73, 17.57], [-1.87, 1.87, 17.57], [1.86, 5.59, 20.22], [0.0, 3.72, 20.24], [-0.01, 3.73, 22.92], [1.88, 5.58, 22.9], [-4.53, 8.25, 36.17], [-1.42, 8.87, 35.1], [1.69, 2.03, 33.06], [-2.67, 10.12, 31.97], [-4.44, 8.16, 29.92], [-1.33, 8.78, 28.96], [-5.59, 9.31, 26.61], [-2.38, 9.83, 25.7], [0.44, 3.27, 36.17], [3.55, 3.89, 35.1], [-0.8, 4.52, 33.06], [2.31, 5.14, 31.97], [0.62, 3.1, 29.88], [3.7, 3.75, 28.7], [-0.59, 4.31, 26.82], [2.4, 5.05, 25.73], [-2.04, 5.76, 36.17], [1.07, 6.38, 35.1], [-3.29, 7.0, 33.06], [-0.18, 7.63, 31.97], [-1.91, 5.63, 29.9], [1.25, 6.2, 28.96], [-3.14, 6.86, 26.85], [0.01, 7.44, 26.2]], "largest_force_eV_per_A": 0.031}, "notes_on_the_results": {"warnings": ["Alone, the slab of Tl has rearranged, moving an atom of Tl by 1.3 Å. Its bare levels are that slab's, and the work is measured against it."]}, "run_times": ["structure search with the learned potential PET-MAD and D3 (80 atoms): 96 s on 16 vCPUs (AMD EPYC).", "r²SCAN+rVV10 potentials and edges of a bulk crystal in our DFT code (2 atoms): 5 s on 16 vCPUs (AMD EPYC).", "HSE06 band edges of a bulk crystal in our DFT code (2 atoms): 5 s on 16 vCPUs (AMD EPYC).", "r²SCAN+rVV10 relaxation of a slab in our DFT code, 3 runs (24 to 80 atoms): 20 to 321 s each on 16 vCPUs (AMD EPYC, Intel Xeon).", "r²SCAN+rVV10 single point of a slab in our DFT code, 3 runs (24 to 80 atoms): 41 to 242 s each on 16 vCPUs (AMD EPYC, Intel Xeon)."]}